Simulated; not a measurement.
{"title": "Further dissociation, on bare monoclinic ZrO₂(-111): first MoO₂Cl₂ dissociates at its bond to Cl; and in this step the fragment gives Cl to the face", "sort": "further dissociation", "series": [{"series": "on several surfaces: first MoO₂Cl₂ dissociates at its bond to Cl; and in this step the fragment gives Cl to the face", "what_changes": "the surface", "here": "bare monoclinic ZrO₂(-111)"}, {"series": "on bare monoclinic ZrO₂(-111): MoO₂Cl₂ loses one Cl after another, the first as it arrives from the gas", "what_changes": "the number of ligands already lost", "here": 1}], "method": "The structures were to be converged with r²SCAN+rVV10 on a slab, in the DFT code, after any search for them with a learned potential.", "no_result": "No path was searched, since bare monoclinic ZrO₂(-111), carrying the product of MoO₂Cl₂ → MoO₂Cl* + Cl* had no such ligand or site within reach.", "run_times": ["search for the lowest product with the learned potential PET-MAD and D3(BJ) (113 atoms): 602 s on 16 vCPUs (AMD EPYC).", "first guesses at the step's saddles with the learned potential PET-MAD and D3(BJ) (113 atoms): 319 s on 16 vCPUs (Intel Xeon).", "relaxations with a learned potential, and not DFT (113 atoms): 55 s on one shared H100.", "checks of the proposed structures with the learned potential PET-MAD and D3(BJ) (113 atoms): 39 s on 8 vCPUs (AMD EPYC).", "r²SCAN+rVV10 relaxation, with the learned potential PET-MAD choosing the steps, 5 runs (108 to 113 atoms): 35 to 285 s each on 16 vCPUs (AMD EPYC, Intel Xeon).", "r²SCAN+rVV10 single point, with a search for lower electronic states, 5 runs (108 to 113 atoms): 62 to 269 s each on 16 vCPUs (AMD EPYC, AMD EPYC 9755, Intel Xeon).", "r²SCAN+rVV10 relaxation of a molecule in the DFT code, with the learned potential PET-MAD choosing the steps (5 atoms): 17 s on 8 vCPUs (AMD EPYC).", "r²SCAN+rVV10 single point of a molecule in the DFT code, with a search for lower electronic states (5 atoms): 25 s on 8 vCPUs (AMD EPYC)."]}